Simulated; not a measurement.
{"solid": "Ni2P", "about": "A crystal that was tested as a rival to conductors in their atomic layer deposition. It may be unstable, or no solid at these temperatures. It was relaxed from a database's structure, with no shaking. No other forms were searched, so this needn't be the lowest or the usual one.", "method": "Plane-wave PAW DFT, with no Hubbard U or spin–orbit coupling. rev-vdW-DF2 made the structures, and the other functionals are single points on those. Each energy had a search for lower electronic states, and is extrapolated to no smearing. optB88-vdW is close kin to rev-vdW-DF2, so their agreement shows little, and RPBE has no dispersion, which leaves layered and molecular crystals strained or unbound. Every functional's thermal terms come from rev-vdW-DF2's harmonic phonons (by phonopy), at a fixed volume, with no electronic, magnetic or configurational entropy. Melting, sublimation and other changes of phase are ignored.", "lab_check": "This sort of solid hasn't been checked against measurements here.", "formation_in_eV_an_atom": {"from": "solid Ni and black phosphorus", "static_energy": {"rev-vdW-DF2": -0.479, "r²SCAN+rVV10": -0.503, "optB88-vdW": -0.428, "RPBE": -0.462}, "agreement_on_that": "The methods agree on the sign, and range over 0.08 eV an atom, or 16% of their mean.", "enthalpy_at_298_K": {"rev-vdW-DF2": -0.479, "r²SCAN+rVV10": -0.503, "optB88-vdW": -0.429, "RPBE": -0.463}, "free_energy_at_200_°C": {"rev-vdW-DF2": -0.493, "r²SCAN+rVV10": -0.517, "optB88-vdW": -0.442, "RPBE": -0.476}, "free_energy_at_300_°C": {"rev-vdW-DF2": -0.496, "r²SCAN+rVV10": -0.519, "optB88-vdW": -0.445, "RPBE": -0.479}, "free_energy_at_400_°C": {"rev-vdW-DF2": -0.499, "r²SCAN+rVV10": -0.522, "optB88-vdW": -0.448, "RPBE": -0.482}}, "in_rev-vdW-DF2": {"space_group": "P-62m (189)", "volume_in_Å³_an_atom": 11.1, "shortest_distances_in_Å": {"Ni–Ni": 2.61, "Ni–P": 2.2, "P–P": 3.36}, "structure": {"cell": {"a_Å": 5.859, "b_Å": 5.859, "c_Å": 3.36, "alpha": 90.0, "beta": 90.0, "gamma": 120.0}, "fractional_positions": "Ni 0.6008 0.0000 0.5000; Ni 0.0000 0.6008 0.5000; Ni 0.7401 0.7401 0.0000; Ni 0.0000 0.2599 0.0000; Ni 0.3992 0.3992 0.5000; Ni 0.2599 0.0000 0.0000; P 0.3333 0.6667 0.0000; P 0.0000 0.0000 0.5000; P 0.6667 0.3333 0.0000"}, "phonons": {"atoms_in_the_supercell": 54, "highest_in_cm⁻¹_with_no_LO–TO_splitting": 450, "zero_point_energy_in_eV_an_atom": 0.04, "entropy_at_298_K_in_J/K_a_mole_of_formula_units": 86.3}}, "run_times": ["rev-vdW-DF2 relaxation of a crystal (9 atoms): 10 s on 16 vCPUs (AMD EPYC).", "rev-vdW-DF2 single point, with a search for lower electronic states (9 atoms): 22 s on 16 vCPUs (AMD EPYC).", "r²SCAN+rVV10 single point, with a search for lower electronic states (9 atoms): 28 s on 16 vCPUs (AMD EPYC).", "optB88-vdW single point, with a search for lower electronic states (9 atoms): 16 s on 16 vCPUs (AMD EPYC).", "RPBE single point, with a search for lower electronic states (9 atoms): 13 s on 16 vCPUs (AMD EPYC).", "rev-vdW-DF2 forces for phonopy's finite displacements, in the DFT code (54 atoms): 179 s on 16 vCPUs (AMD EPYC)."]}